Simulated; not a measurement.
{"material": "P6₃mc ZnO(10-10) on Fm-3m K₂Se(111)", "family": "junctions of semiconductors and insulators", "design": {"substrate": "K2Se", "film": "ZnO", "fit": 1}, "method": "One abrupt interface between two stoichiometric slabs in vacuum, at 0 K, with the film strained to the substrate. Indices are on the axes of each space group's standard setting. Each crystal was relaxed beforehand in r²SCAN+rVV10 in VASP. The learned potential PET-MAD ranked its faces and endings, and with D3 chose the arrangement, and but for magnetic metals and some other magnets set the film's thinning and inner displacements and each slab's far face, which DFT holds as they are. r²SCAN+rVV10 in our DFT code (PAW, 480 eV, dipole correction) relaxed up to 6 Å on each side of the interface, and the same atoms of each slab alone, for up to three pairs of endings. The values are those of the pair with the highest work of separation less the cost of its two cuts, which is the potential's less what the bare slabs gain in DFT. Band edges are those of the unstrained bulk crystals in HSE06, plus any spin–orbit shift from r²SCAN in VASP, lined up by the atoms' potentials in each slab's middle, and followed to the interface along any field there.", "check_against_measurements": {"summary": "The valence offsets were compared with published measurements on 103 pairs, whatever face was measured, and the conduction offsets on 40, many of them derived from measured gaps. They were 0.91 and 0.93 eV off (root mean square). Half of the valence offsets were within 0.38 eV, but 19 missed by over 1 eV, and the worst by 3.9 eV. Sorted afterwards, those with a face that is said to be made neutral by a partly filled plane, or with a warning of a field, did no better than predicting no change, and those with a gap of over 6 eV were about 1.2 eV off. The work and the dipole are unchecked. About a fifth of the library was added after this comparison: most of its magnets, ordered alloys and semimetals, every crystal of over 24 atoms, and those with Pr, Nd or a noble gas.", "properties": {"valence offset": {"bar": "missed, with a mean error in a change of 0.92 eV, against a bar of 0.35 and 1.76 for predicting no change", "least_change_taken_as_resolved": "0.95 eV"}, "conduction offset": {"bar": "missed, with a mean error in a change of 0.70 eV, against a bar of 0.35 and 1.42 for predicting no change", "least_change_taken_as_resolved": "0.95 eV"}}}, "known_limit": "Our DFT code often warns that a k-mesh, which is shifted off Γ, lacks the crystal's symmetry. For 107 bulk crystals with that warning, the HSE06 gaps were within 0.1 eV of VASP's. Its effect on the slabs is untested.", "warnings": ["Nothing tests how far the two crystals would react in time, or whether this interface could be grown. Other faces, endings or oxygen contents can give very different values."], "substrate": {"formula": "K2Se", "space_group": "Fm-3m", "lattice_lengths_A": [7.636, 7.636, 7.636], "face": "(111)", "cells_in_the_ending": 1, "outer_planes_before_relaxing": "K, Se at 1.1 Å, K at 2.2 Å", "on_the_relaxed_bare_face": "each element's outermost atom lies at a depth of 0.0 Å for K and 1.1 Å for Se", "hse06_gap_eV": 2.96, "r2scan_rvv10_gap_without_spin_orbit_coupling_eV": 2.48, "spin_orbit_coupling_included": true, "bare_ionisation_energy_eV": 3.82, "bare_electron_affinity_eV": 0.86}, "film": {"formula": "ZnO", "space_group": "P6_3mc", "lattice_lengths_A": [3.232, 3.232, 5.202], "face": "(10-10)", "cells_in_the_ending": 1, "outer_planes_before_relaxing": "ZnO, ZnO at 0.9 Å, ZnO at 2.8 Å", "on_the_relaxed_bare_face": "each element's outermost atom lies at a depth of 0.0 Å for O and 0.3 Å for Zn", "note": "The lattice lengths are the unstrained crystal's, and the bare levels the strained film's.", "hse06_gap_eV": 2.52, "r2scan_rvv10_gap_without_spin_orbit_coupling_eV": 1.19, "spin_orbit_coupling_included": true, "bare_ionisation_energy_eV": 7.2, "bare_electron_affinity_eV": 4.68}, "fit": "3 cells of ZnO(10-10) on 2 of K₂Se(111), with [0001] along [10-1], in 50.5 Å² and 126 atoms; the film is strained by +3.8% and −3.5% in the plane and +0.2% along its normal", "values": {"valence_offset_eV": -1.09, "conduction_offset_eV": -1.53, "work_of_separation_J_per_m2": 0.68, "shortest_distance_across_A": 2.48, "interface_dipole_eV": 2.29, "alignment": "staggered (type II), with the lower conduction edge in ZnO and the higher valence edge in K₂Se"}, "standard_errors": {}, "definitions": {"valence_offset_eV": "The film's valence edge less the substrate's.", "conduction_offset_eV": "The film's conduction edge less the substrate's.", "work_of_separation_J_per_m2": "The energy to part the interface into two relaxed slabs, with the film still strained.", "shortest_distance_across_A": "The shortest distance between an atom of the substrate and one of the film.", "interface_dipole_eV": "How far joining raises the film's levels against the substrate's, from where a common vacuum level puts them."}, "search": ["the learned potential PET-MAD, with D3's dispersion, relaxed 32 placings, and has a work of separation of 0.76 J/m² for this one", "K₂Se ends, before relaxing and in one cell of its face, in K, Se at 1.1 Å, K at 2.2 Å", "ZnO ends, before relaxing and in one cell of its face, in ZnO, ZnO at 0.9 Å, ZnO at 2.8 Å"], "other_endings": [], "bonding": "shortest distance across 2.48 Å (Zn–Se, the film's atom first); contacts within 1.17 times their covalent radii and 0.7 Å of both atoms' shortest: Zn–Se 2.0 per nm² at 2.48 Å, O–K 5.9 per nm² at 2.60–2.63 Å, Zn–K 5.9 per nm² at 3.07–3.26 Å", "structure": {"cell_A": [[5.4, 0.0, 0.0], [0.0, 9.352, 0.0], [0.0, 0.0, 56.0]], "symbols": "K Se K K Se K K Se K K Se K K Se K K Se K K Se K K Se K K Se K K Se K Zn O Zn O Zn O Zn O Zn O Zn O Zn O Zn O Zn O Zn O Zn O Zn O Zn O Zn O Zn O Zn O Zn O Zn O Zn O Zn O Zn O Zn O Zn O Zn O Zn O Zn O Zn O Zn O Zn O Zn O Zn O Zn O Zn O Zn O Zn O Zn O Zn O Zn O Zn O Zn O Zn O Zn O Zn O Zn O Zn O Zn O Zn O Zn O", "substrate_atoms": 30, "positions_from_the_learned_potential_A": [[2.7, 1.56, 6.9], [0.0, 3.12, 7.97], [0.01, 0.01, 9.1], [0.0, 3.12, 11.29], [5.4, 0.0, 12.39], [2.7, 1.56, 13.5], [5.4, 0.0, 15.7], [2.7, 1.56, 16.8], [0.0, 3.12, 17.91], [2.7, 1.56, 20.11], [0.0, 3.12, 21.21], [0.05, 0.03, 22.19], [5.33, 3.09, 24.8], [0.32, 9.35, 25.28], [3.18, 1.3, 26.69], [5.4, 6.24, 6.9], [2.7, 7.8, 7.97], [2.71, 4.68, 9.1], [2.7, 7.79, 11.29], [2.7, 4.68, 12.39], [5.4, 6.23, 13.5], [2.7, 4.68, 15.7], [0.0, 6.23, 16.8], [2.7, 7.79, 17.91], [0.0, 6.23, 20.11], [2.7, 7.79, 21.21], [2.64, 4.64, 22.42], [2.85, 7.82, 24.42], [2.42, 4.68, 25.95], [5.06, 6.43, 26.51], [4.15, 7.93, 48.76], [2.35, 7.93, 49.1], [1.64, 0.14, 48.27], [5.08, 0.14, 48.14], [4.34, 0.14, 46.26], [2.38, 0.13, 46.34], [1.68, 7.93, 45.39], [5.09, 7.93, 45.35], [4.36, 7.93, 43.53], [2.38, 7.93, 43.53], [1.66, 0.13, 42.56], [5.08, 0.14, 42.56], [4.36, 0.13, 40.72], [2.38, 0.13, 40.73], [1.66, 7.92, 39.76], [5.08, 7.93, 39.75], [4.36, 7.93, 37.92], [2.38, 7.93, 37.93], [1.66, 0.13, 36.96], [5.08, 0.14, 36.95], [4.36, 0.13, 35.11], [2.38, 0.13, 35.12], [1.66, 7.92, 34.15], [5.08, 7.93, 34.15], [4.35, 7.92, 32.33], [2.36, 7.91, 32.3], [1.64, 6.33, 31.34], [5.07, 6.37, 31.38], [4.27, 0.11, 29.53], [2.28, 0.17, 29.51], [1.4, 7.91, 28.94], [4.97, 7.91, 28.65], [4.15, 1.7, 48.76], [2.35, 1.7, 49.1], [1.64, 3.25, 48.27], [5.08, 3.26, 48.14], [4.34, 3.25, 46.26], [2.38, 3.25, 46.34], [1.68, 1.69, 45.39], [5.09, 1.7, 45.35], [4.36, 1.69, 43.53], [2.38, 1.69, 43.53], [1.66, 3.25, 42.56], [5.08, 3.25, 42.56], [4.36, 3.25, 40.72], [2.38, 3.25, 40.73], [1.66, 1.69, 39.76], [5.08, 1.69, 39.75], [4.36, 1.69, 37.92], [2.38, 1.69, 37.93], [1.66, 3.25, 36.96], [5.08, 3.25, 36.95], [4.36, 3.25, 35.11], [2.38, 3.25, 35.12], [1.66, 1.69, 34.15], [5.08, 1.69, 34.15], [4.35, 1.72, 32.32], [2.36, 1.72, 32.3], [1.61, 0.13, 31.46], [5.04, 0.14, 31.37], [4.32, 3.36, 29.44], [2.34, 3.27, 29.49], [1.28, 1.75, 29.05], [4.9, 1.7, 28.61], [4.15, 4.82, 48.76], [2.35, 4.81, 49.1], [1.64, 6.37, 48.27], [5.08, 6.38, 48.14], [4.34, 6.37, 46.26], [2.38, 6.37, 46.34], [1.68, 4.81, 45.39], [5.09, 4.81, 45.35], [4.36, 4.81, 43.53], [2.38, 4.81, 43.53], [1.66, 6.37, 42.56], [5.08, 6.37, 42.56], [4.36, 6.37, 40.72], [2.38, 6.37, 40.73], [1.66, 4.81, 39.76], [5.08, 4.81, 39.75], [4.36, 4.81, 37.92], [2.38, 4.81, 37.93], [1.66, 6.37, 36.96], [5.08, 6.37, 36.95], [4.36, 6.37, 35.11], [2.38, 6.37, 35.12], [1.66, 4.81, 34.15], [5.08, 4.81, 34.15], [4.37, 4.8, 32.32], [2.39, 4.82, 32.32], [1.63, 3.3, 31.37], [5.06, 3.25, 31.33], [4.33, 6.3, 29.54], [2.35, 6.33, 29.46], [1.68, 4.77, 28.34], [5.15, 4.85, 28.59]], "relaxed_positions_A": [[2.7, 1.56, 6.9], [0.0, 3.12, 7.97], [0.01, 0.01, 9.1], [0.0, 3.12, 11.29], [5.4, 0.0, 12.39], [2.7, 1.56, 13.5], [5.4, 0.0, 15.7], [2.7, 1.56, 16.8], [0.0, 3.12, 17.91], [2.7, 1.56, 20.11], [0.0, 3.12, 21.21], [0.05, 0.02, 22.19], [5.34, 3.08, 24.73], [0.38, 9.35, 25.32], [3.2, 1.31, 26.68], [5.4, 6.24, 6.9], [2.7, 7.8, 7.97], [2.71, 4.68, 9.1], [2.7, 7.79, 11.29], [2.7, 4.68, 12.39], [5.4, 6.23, 13.5], [2.7, 4.68, 15.7], [0.0, 6.23, 16.8], [2.7, 7.79, 17.91], [0.0, 6.23, 20.11], [2.7, 7.79, 21.21], [2.65, 4.64, 22.38], [2.87, 7.79, 24.41], [2.41, 4.67, 25.96], [5.05, 6.42, 26.51], [4.13, 7.94, 48.76], [2.33, 7.94, 49.11], [1.62, 0.15, 48.27], [5.05, 0.15, 48.14], [4.32, 0.15, 46.26], [2.36, 0.14, 46.35], [1.66, 7.94, 45.39], [5.07, 7.94, 45.35], [4.34, 7.94, 43.53], [2.36, 7.94, 43.54], [1.64, 0.14, 42.57], [5.06, 0.14, 42.56], [4.34, 0.14, 40.73], [2.36, 0.14, 40.73], [1.64, 7.93, 39.76], [5.06, 7.94, 39.76], [4.34, 7.94, 37.92], [2.36, 7.94, 37.93], [1.64, 0.14, 36.96], [5.06, 0.14, 36.95], [4.34, 0.14, 35.12], [2.36, 0.14, 35.13], [1.64, 7.93, 34.16], [5.06, 7.94, 34.15], [4.33, 7.93, 32.32], [2.35, 7.91, 32.31], [1.63, 6.33, 31.33], [5.06, 6.37, 31.4], [4.27, 0.11, 29.53], [2.28, 0.17, 29.51], [1.41, 7.91, 28.91], [4.96, 7.91, 28.66], [4.13, 1.71, 48.76], [2.33, 1.7, 49.11], [1.62, 3.26, 48.27], [5.05, 3.27, 48.14], [4.32, 3.26, 46.26], [2.36, 3.26, 46.35], [1.66, 1.7, 45.39], [5.07, 1.7, 45.35], [4.34, 1.7, 43.53], [2.36, 1.7, 43.54], [1.64, 3.26, 42.57], [5.06, 3.26, 42.56], [4.34, 3.26, 40.73], [2.36, 3.26, 40.73], [1.64, 1.7, 39.76], [5.06, 1.7, 39.76], [4.34, 1.7, 37.92], [2.36, 1.7, 37.93], [1.64, 3.26, 36.96], [5.06, 3.26, 36.95], [4.34, 3.26, 35.12], [2.36, 3.26, 35.13], [1.64, 1.7, 34.16], [5.06, 1.7, 34.15], [4.33, 1.72, 32.31], [2.35, 1.72, 32.31], [1.6, 0.14, 31.44], [5.04, 0.15, 31.38], [4.31, 3.36, 29.44], [2.33, 3.27, 29.49], [1.28, 1.76, 29.03], [4.89, 1.7, 28.62], [4.13, 4.83, 48.76], [2.33, 4.82, 49.11], [1.62, 6.38, 48.27], [5.05, 6.38, 48.14], [4.32, 6.38, 46.26], [2.36, 6.38, 46.35], [1.66, 4.82, 45.39], [5.07, 4.82, 45.35], [4.34, 4.82, 43.53], [2.36, 4.82, 43.54], [1.64, 6.37, 42.57], [5.06, 6.38, 42.56], [4.34, 6.38, 40.73], [2.36, 6.38, 40.73], [1.64, 4.82, 39.76], [5.06, 4.82, 39.76], [4.34, 4.82, 37.92], [2.36, 4.82, 37.93], [1.64, 6.37, 36.96], [5.06, 6.38, 36.95], [4.34, 6.38, 35.12], [2.36, 6.38, 35.13], [1.64, 4.82, 34.16], [5.06, 4.82, 34.15], [4.35, 4.8, 32.32], [2.37, 4.82, 32.33], [1.62, 3.31, 31.36], [5.05, 3.26, 31.34], [4.32, 6.31, 29.55], [2.34, 6.34, 29.47], [1.69, 4.77, 28.32], [5.17, 4.85, 28.62]], "largest_force_eV_per_A": 0.022}, "run_times": ["structure search with the learned potential PET-MAD and D3 (126 atoms): 213 s on 16 vCPUs (AMD EPYC).", "r²SCAN+rVV10 potentials and edges of a bulk crystal in our DFT code, 2 runs (3 to 4 atoms): 4 to 5 s each on 16 vCPUs (AMD EPYC).", "HSE06 band edges of a bulk crystal in our DFT code, 2 runs (3 to 4 atoms): 11 to 13 s each on 16 vCPUs (AMD EPYC, Intel Xeon).", "r²SCAN+rVV10 relaxation of a slab in our DFT code, 3 runs (30 to 126 atoms): 32 to 212 s each on 16 vCPUs (Intel Xeon).", "r²SCAN+rVV10 single point of a slab in our DFT code, 3 runs (30 to 126 atoms): 19 to 159 s each on 16 vCPUs (Intel Xeon)."]}